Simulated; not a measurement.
{"series": "Whole layers on Rh(111)", "what_changes": "the metal", "about": "These values are gathered from the members' own records, and the series may have further members that aren't given here. A pair of members is compared in the methods that have both. The methods disagree on it if two put it in opposite orders, each by more than any stated margin, and it's otherwise too close to tell if one is within that margin. Signs are counted likewise. A percentage is null where the mean size is within the margin. Agreement between methods doesn't show that they're right.", "quantities": [{"quantity": "layer 1's energy per atom over the bulk metal, in eV", "methods_and_checks": ["Slab DFT in our DFT code, on pseudomorphic layers in the face's smallest cell, whose stacking r²SCAN+rVV10 chose and each method relaxed (VASP's values are single points). A negative first layer wets. This method missed our own mark against measurements. In r²SCAN+rVV10 the first layer's sign gave the observed growth in 29 of 35 pairs, and wrongly said 'wets' in 1 and 'does not wet' in 5, while guessing that metals alone are wetted gets 29. Most of the latter misses are cobalt's. Real growth needn't be in equilibrium, and no nitride or carbide was among those pairs. On twelve of their own faces, metals' layers, which should be zero, were within 0.04 eV of it (about 1% of their cohesive energies). The smallest cell can hold a layer that isn't stable. "], "members": [{"member": "Ag", "note": "Its own record lists doubts.", "r²SCAN+rVV10": -0.2, "PBEsol": -0.21, "rev-vdW-DF2": -0.2, "RPBE": -0.14}, {"member": "Al", "note": "Its own record lists doubts.", "r²SCAN+rVV10": -1.1, "PBEsol": -1.02, "rev-vdW-DF2": -1.02, "RPBE": -0.91}, {"member": "Au", "note": "Its own record lists doubts.", "r²SCAN+rVV10": -0.29, "PBEsol": -0.31, "rev-vdW-DF2": -0.28, "RPBE": -0.27}, {"member": "Co", "note": "Its own record lists doubts.", "r²SCAN+rVV10": 0.12, "PBEsol": 0.28, "rev-vdW-DF2": 0.23, "RPBE": 0.2}, {"member": "Cu", "note": "Its own record lists doubts.", "r²SCAN+rVV10": -0.13, "PBEsol": -0.14, "rev-vdW-DF2": -0.18, "RPBE": -0.15}, {"member": "Fe", "note": "Its own record lists doubts.", "r²SCAN+rVV10": 0.04, "PBEsol": 0.23, "rev-vdW-DF2": 0.18, "RPBE": 0.14}, {"member": "Ir", "note": "Its own record lists doubts.", "r²SCAN+rVV10": 0.06, "PBEsol": 0.04, "rev-vdW-DF2": 0.04, "RPBE": 0.06}, {"member": "Mo", "note": "Its own record lists doubts.", "r²SCAN+rVV10": 0.21, "PBEsol": 0.17, "rev-vdW-DF2": 0.17, "RPBE": 0.23}, {"member": "Nb", "note": "Its own record lists doubts.", "r²SCAN+rVV10": 0.08, "PBEsol": 0.07, "rev-vdW-DF2": 0.07, "RPBE": 0.13}, {"member": "Ni", "note": "Its own record lists doubts.", "r²SCAN+rVV10": 0.11, "PBEsol": 0.15, "rev-vdW-DF2": 0.11, "RPBE": 0.11}, {"member": "Os", "note": "Its own record lists doubts.", "r²SCAN+rVV10": 0.46, "PBEsol": 0.42, "rev-vdW-DF2": 0.42, "RPBE": 0.46}, {"member": "Pd", "note": "Its own record lists doubts.", "r²SCAN+rVV10": -0.24, "PBEsol": -0.27, "rev-vdW-DF2": -0.26, "RPBE": -0.24}, {"member": "Pt", "note": "Its own record lists doubts.", "r²SCAN+rVV10": -0.37, "PBEsol": -0.38, "rev-vdW-DF2": -0.36, "RPBE": -0.36}, {"member": "Re", "note": "Its own record lists doubts.", "r²SCAN+rVV10": 0.22, "PBEsol": 0.2, "rev-vdW-DF2": 0.22, "RPBE": 0.26}, {"member": "Ru", "note": "Its own record lists doubts.", "r²SCAN+rVV10": 0.33, "PBEsol": 0.33, "rev-vdW-DF2": 0.32, "RPBE": 0.34}, {"member": "Ta", "note": "Its own record lists doubts.", "r²SCAN+rVV10": 0.24, "PBEsol": 0.21, "rev-vdW-DF2": 0.19, "RPBE": 0.27}, {"member": "Ti", "note": "Its own record lists doubts.", "r²SCAN+rVV10": -0.41, "PBEsol": -0.38, "rev-vdW-DF2": -0.38, "RPBE": -0.27}, {"member": "V", "note": "Its own record lists doubts.", "r²SCAN+rVV10": -0.11, "PBEsol": -0.05, "rev-vdW-DF2": -0.05, "RPBE": 0.0}, {"member": "W", "note": "Its own record lists doubts.", "r²SCAN+rVV10": 0.41, "PBEsol": 0.34, "rev-vdW-DF2": 0.33, "RPBE": 0.39}, {"member": "Zn", "note": "Its own record lists doubts.", "r²SCAN+rVV10": -0.89, "PBEsol": -0.85, "rev-vdW-DF2": -0.84, "RPBE": -0.75}], "agreement": {"margin": 0.04, "PBEsol against r²SCAN+rVV10": {"on_each_member's_sign": {"agree": 18, "disagree": 0, "too_close_to_tell": 2}, "on_each_pair's_order": {"agree": 168, "disagree": 5, "too_close_to_tell": 17}, "mean_difference": 0.0145, "mean_absolute_difference_as_percent_of_the_mean_size": 15.1, "mean_absolute_difference_in_changes_between_members_as_percent_of_their_mean_size": 15.5}, "rev-vdW-DF2 against r²SCAN+rVV10": {"on_each_member's_sign": {"agree": 18, "disagree": 0, "too_close_to_tell": 2}, "on_each_pair's_order": {"agree": 168, "disagree": 2, "too_close_to_tell": 20}, "mean_difference": 0.0085, "mean_absolute_difference_as_percent_of_the_mean_size": 13.5, "mean_absolute_difference_in_changes_between_members_as_percent_of_their_mean_size": 14.1}, "RPBE against r²SCAN+rVV10": {"on_each_member's_sign": {"agree": 18, "disagree": 0, "too_close_to_tell": 2}, "on_each_pair's_order": {"agree": 172, "disagree": 0, "too_close_to_tell": 18}, "mean_difference": 0.048, "mean_absolute_difference_as_percent_of_the_mean_size": 17.3, "mean_absolute_difference_in_changes_between_members_as_percent_of_their_mean_size": 15.0}}}, {"quantity": "layer 2's energy per atom over the bulk metal, in eV", "methods_and_checks": ["Slab DFT in our DFT code, on pseudomorphic layers in the face's smallest cell, whose stacking r²SCAN+rVV10 chose and each method relaxed (VASP's values are single points). A negative first layer wets. This method missed our own mark against measurements. In r²SCAN+rVV10 the first layer's sign gave the observed growth in 29 of 35 pairs, and wrongly said 'wets' in 1 and 'does not wet' in 5, while guessing that metals alone are wetted gets 29. Most of the latter misses are cobalt's. Real growth needn't be in equilibrium, and no nitride or carbide was among those pairs. On twelve of their own faces, metals' layers, which should be zero, were within 0.04 eV of it (about 1% of their cohesive energies). The smallest cell can hold a layer that isn't stable. "], "members": [{"member": "Ag", "note": "Its own record lists doubts.", "r²SCAN+rVV10": 0.09, "PBEsol": 0.09, "rev-vdW-DF2": 0.1, "RPBE": 0.13}, {"member": "Al", "note": "Its own record lists doubts.", "r²SCAN+rVV10": -0.17, "PBEsol": -0.13, "rev-vdW-DF2": -0.15, "RPBE": -0.16}, {"member": "Au", "note": "Its own record lists doubts.", "r²SCAN+rVV10": 0.08, "PBEsol": 0.09, "rev-vdW-DF2": 0.08, "RPBE": 0.07}, {"member": "Co", "note": "Its own record lists doubts.", "r²SCAN+rVV10": 0.02, "PBEsol": 0.06, "rev-vdW-DF2": 0.04, "RPBE": 0.03}, {"member": "Cu", "note": "Its own record lists doubts.", "r²SCAN+rVV10": -0.01, "PBEsol": 0.0, "rev-vdW-DF2": -0.02, "RPBE": -0.02}, {"member": "Fe", "note": "Its own record lists doubts.", "r²SCAN+rVV10": 0.01, "PBEsol": 0.12, "rev-vdW-DF2": 0.09, "RPBE": 0.05}, {"member": "Ir", "note": "Its own record lists doubts.", "r²SCAN+rVV10": 0.03, "PBEsol": 0.02, "rev-vdW-DF2": 0.03, "RPBE": 0.02}, {"member": "Mo", "note": "Its own record lists doubts.", "r²SCAN+rVV10": 0.38, "PBEsol": 0.33, "rev-vdW-DF2": 0.31, "RPBE": 0.31}, {"member": "Nb", "note": "Its own record lists doubts.", "r²SCAN+rVV10": 0.27, "PBEsol": 0.25, "rev-vdW-DF2": 0.23, "RPBE": 0.22}, {"member": "Ni", "note": "Its own record lists doubts.", "r²SCAN+rVV10": 0.11, "PBEsol": 0.14, "rev-vdW-DF2": 0.11, "RPBE": 0.09}, {"member": "Os", "note": "Its own record lists doubts.", "r²SCAN+rVV10": -0.07, "PBEsol": -0.07, "rev-vdW-DF2": -0.07, "RPBE": -0.1}, {"member": "Pd", "note": "Its own record lists doubts.", "r²SCAN+rVV10": 0.02, "PBEsol": 0.0, "rev-vdW-DF2": 0.0, "RPBE": 0.02}, {"member": "Pt", "note": "Its own record lists doubts.", "r²SCAN+rVV10": 0.06, "PBEsol": 0.06, "rev-vdW-DF2": 0.05, "RPBE": 0.05}, {"member": "Re", "note": "Its own record lists doubts.", "r²SCAN+rVV10": -0.08, "PBEsol": -0.06, "rev-vdW-DF2": -0.09, "RPBE": -0.11}, {"member": "Ru", "note": "Its own record lists doubts.", "r²SCAN+rVV10": -0.1, "PBEsol": -0.11, "rev-vdW-DF2": -0.1, "RPBE": -0.11}, {"member": "Ta", "note": "Its own record lists doubts.", "r²SCAN+rVV10": 0.32, "PBEsol": 0.3, "rev-vdW-DF2": 0.26, "RPBE": 0.26}, {"member": "Ti", "note": "Its own record lists doubts.", "r²SCAN+rVV10": 0.13, "PBEsol": 0.07, "rev-vdW-DF2": 0.04, "RPBE": 0.1}, {"member": "V", "note": "Its own record lists doubts.", "r²SCAN+rVV10": -0.14, "PBEsol": -0.15, "rev-vdW-DF2": -0.16, "RPBE": -0.13}, {"member": "W", "note": "Its own record lists doubts.", "r²SCAN+rVV10": 0.48, "PBEsol": 0.41, "rev-vdW-DF2": 0.38, "RPBE": 0.38}, {"member": "Zn", "note": "Its own record lists doubts.", "r²SCAN+rVV10": -0.11, "PBEsol": -0.1, "rev-vdW-DF2": -0.1, "RPBE": -0.1}], "agreement": {"margin": 0.04, "PBEsol against r²SCAN+rVV10": {"on_each_member's_sign": {"agree": 15, "disagree": 0, "too_close_to_tell": 5}, "on_each_pair's_order": {"agree": 148, "disagree": 2, "too_close_to_tell": 40}, "mean_difference": 0.0, "mean_absolute_difference_as_percent_of_the_mean_size": 20.1, "mean_absolute_difference_in_changes_between_members_as_percent_of_their_mean_size": 21.6}, "rev-vdW-DF2 against r²SCAN+rVV10": {"on_each_member's_sign": {"agree": 14, "disagree": 0, "too_close_to_tell": 6}, "on_each_pair's_order": {"agree": 149, "disagree": 1, "too_close_to_tell": 40}, "mean_difference": -0.0145, "mean_absolute_difference_as_percent_of_the_mean_size": 21.3, "mean_absolute_difference_in_changes_between_members_as_percent_of_their_mean_size": 22.7}, "RPBE against r²SCAN+rVV10": {"on_each_member's_sign": {"agree": 15, "disagree": 0, "too_close_to_tell": 5}, "on_each_pair's_order": {"agree": 152, "disagree": 0, "too_close_to_tell": 38}, "mean_difference": -0.016, "mean_absolute_difference_as_percent_of_the_mean_size": 20.9, "mean_absolute_difference_in_changes_between_members_as_percent_of_their_mean_size": 19.8}}}, {"quantity": "the first layer buried under the substrate's top one, over lying on it, in eV per atom", "methods_and_checks": ["Slab DFT in our DFT code, on pseudomorphic layers in the face's smallest cell, whose stacking r²SCAN+rVV10 chose and each method relaxed (VASP's values are single points). A negative first layer wets. This method missed our own mark against measurements. In r²SCAN+rVV10 the first layer's sign gave the observed growth in 29 of 35 pairs, and wrongly said 'wets' in 1 and 'does not wet' in 5, while guessing that metals alone are wetted gets 29. Most of the latter misses are cobalt's. Real growth needn't be in equilibrium, and no nitride or carbide was among those pairs. On twelve of their own faces, metals' layers, which should be zero, were within 0.04 eV of it (about 1% of their cohesive energies). The smallest cell can hold a layer that isn't stable. "], "members": [{"member": "Ag", "note": "Its own record lists doubts.", "r²SCAN+rVV10": 0.71, "PBEsol": 0.78, "rev-vdW-DF2": 0.76, "RPBE": 0.71}, {"member": "Al", "note": "Its own record lists doubts.", "r²SCAN+rVV10": -0.73, "PBEsol": -0.67, "rev-vdW-DF2": -0.68, "RPBE": -0.8}, {"member": "Au", "note": "Its own record lists doubts.", "r²SCAN+rVV10": 0.85, "PBEsol": 0.9, "rev-vdW-DF2": 0.86, "RPBE": 0.83}, {"member": "Co", "note": "Its own record lists doubts.", "r²SCAN+rVV10": -0.3, "PBEsol": -0.25, "rev-vdW-DF2": -0.24, "RPBE": -0.28}, {"member": "Cu", "note": "Its own record lists doubts.", "r²SCAN+rVV10": 0.24, "PBEsol": 0.31, "rev-vdW-DF2": 0.33, "RPBE": 0.27}, {"member": "Fe", "note": "Its own record lists doubts.", "r²SCAN+rVV10": -0.41, "PBEsol": -0.38, "rev-vdW-DF2": -0.36, "RPBE": -0.4}, {"member": "Ir", "note": "Its own record lists doubts.", "r²SCAN+rVV10": -0.08, "PBEsol": -0.07, "rev-vdW-DF2": -0.07, "RPBE": -0.09}, {"member": "Mo", "note": "Its own record lists doubts.", "r²SCAN+rVV10": -0.83, "PBEsol": -0.81, "rev-vdW-DF2": -0.82, "RPBE": -0.87}, {"member": "Nb", "note": "Its own record lists doubts.", "r²SCAN+rVV10": -0.84, "PBEsol": -0.8, "rev-vdW-DF2": -0.83, "RPBE": -0.9}, {"member": "Ni", "note": "Its own record lists doubts.", "r²SCAN+rVV10": -0.13, "PBEsol": -0.02, "rev-vdW-DF2": -0.01, "RPBE": -0.05}, {"member": "Os", "note": "Its own record lists doubts.", "r²SCAN+rVV10": -0.42, "PBEsol": -0.4, "rev-vdW-DF2": -0.4, "RPBE": -0.43}, {"member": "Pd", "note": "Its own record lists doubts.", "r²SCAN+rVV10": 0.43, "PBEsol": 0.48, "rev-vdW-DF2": 0.47, "RPBE": 0.46}, {"member": "Pt", "note": "Its own record lists doubts.", "r²SCAN+rVV10": 0.43, "PBEsol": 0.46, "rev-vdW-DF2": 0.45, "RPBE": 0.43}, {"member": "Re", "note": "Its own record lists doubts.", "r²SCAN+rVV10": -0.72, "PBEsol": -0.7, "rev-vdW-DF2": -0.7, "RPBE": -0.74}, {"member": "Ru", "note": "Its own record lists doubts.", "r²SCAN+rVV10": -0.34, "PBEsol": -0.34, "rev-vdW-DF2": -0.34, "RPBE": -0.35}, {"member": "Ta", "note": "Its own record lists doubts.", "r²SCAN+rVV10": -1.02, "PBEsol": -0.94, "rev-vdW-DF2": -0.96, "RPBE": -1.03}, {"member": "Ti", "note": "Its own record lists doubts.", "r²SCAN+rVV10": -0.99, "PBEsol": -0.96, "rev-vdW-DF2": -0.99, "RPBE": -1.04}, {"member": "V", "note": "Its own record lists doubts.", "r²SCAN+rVV10": -1.12, "PBEsol": -1.11, "rev-vdW-DF2": -1.11, "RPBE": -1.13}, {"member": "W", "note": "Its own record lists doubts.", "r²SCAN+rVV10": -0.95, "PBEsol": -0.91, "rev-vdW-DF2": -0.92, "RPBE": -0.97}, {"member": "Zn", "note": "Its own record lists doubts.", "r²SCAN+rVV10": 0.22, "PBEsol": 0.27, "rev-vdW-DF2": 0.27, "RPBE": 0.18}], "agreement": {"margin": 0.04, "PBEsol against r²SCAN+rVV10": {"on_each_member's_sign": {"agree": 19, "disagree": 0, "too_close_to_tell": 1}, "on_each_pair's_order": {"agree": 179, "disagree": 1, "too_close_to_tell": 10}, "mean_difference": 0.042, "mean_absolute_difference_as_percent_of_the_mean_size": 7.1, "mean_absolute_difference_in_changes_between_members_as_percent_of_their_mean_size": 4.3}, "rev-vdW-DF2 against r²SCAN+rVV10": {"on_each_member's_sign": {"agree": 19, "disagree": 0, "too_close_to_tell": 1}, "on_each_pair's_order": {"agree": 179, "disagree": 1, "too_close_to_tell": 10}, "mean_difference": 0.0355, "mean_absolute_difference_as_percent_of_the_mean_size": 6.0, "mean_absolute_difference_in_changes_between_members_as_percent_of_their_mean_size": 4.8}, "RPBE against r²SCAN+rVV10": {"on_each_member's_sign": {"agree": 20, "disagree": 0}, "on_each_pair's_order": {"agree": 181, "disagree": 0, "too_close_to_tell": 9}, "mean_difference": -0.01, "mean_absolute_difference_as_percent_of_the_mean_size": 4.6, "mean_absolute_difference_in_changes_between_members_as_percent_of_their_mean_size": 5.4}}}]}